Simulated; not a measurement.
{"subject": "Diffusion of W in place of Ni, with one Ni vacancy, along the (110) twin boundary of NiSi (MnP type)", "series": ["Vacancies, alone or with a guest, diffusing along the (110) twin boundary of NiSi (MnP type), in which the moving element changes", "Diffusion of W in place of Ni, with one Ni vacancy, along grain boundaries of NiSi (MnP type), in which the boundary changes"], "method": "Plane-wave PAW r²SCAN, at a cutoff of 480 eV, with no spin–orbit coupling, zero-point energy, tunnelling or entropy. The periodic cell has 144 sites and one defect, 8.3 Å from its images. Its size is fixed, as are the atoms at its second boundary, 12.5 Å away. The perfect crystal's cell has 96 sites, and meshes that are about as dense. A learned potential proposed the defect's forms and the hops between them, some of several atoms at once, within about 4.5 Å of the boundary. An optimiser of ours then relaxed on r²SCAN's forces the forms that might be lowest, and the forms and saddles of the lowest routes, aiming at 0.03 eV/Å, on 6 k-points and with a Gaussian smearing of 0.25 eV. Those runs had no spin. It passed by those of the host's hops that the potential, corrected by the case's DFT results, put about 0.3 eV or more under their route's top. Hops in which atoms pass from site to site in a ring round the cell, or that take an antisite about half its width from the rest of the defect, were left out. Each relaxed hop was traced from end to end, in steps that move no atom by more than about 1 Å, so a short one may have no points but its ends and its top. No frequencies were calculated. Each energy is a single point on 36 k-points, with a search for lower electronic states, extrapolated from a smearing of 0.15 eV. There the program solves a few k-points and interpolates to the rest, and the search's trials take a coarser mesh. The other methods are such single points on r²SCAN's deciding structures, on 36 k-points, scaled to their own volume of NiSi: PBEsol (360 eV, lengths × 0.9978) and RPBE (360 eV, lengths × 1.0162). Lengths, charges and moments are r²SCAN's. A route is a chain of hops that carries W on without end, at least partly along the named direction, and its migration barrier is its highest point over that defect's lowest form. A guest and its vacancy or extra atom travel together, within about half the cell's width, so routes on which they part are left out. Of the host's atoms only Ni was sent from site to site, so forms and routes with antisites weren't sought, though any that turned up count. They could raise or lower the barrier. Each migration barrier counts from the lowest state in its own cell, so where the boundary binds the mover it can have a higher one than the crystal and still carry more.", "known_errors": "In random cases without a gap, a second search, twice as hard and on another potential, changed the easiest direction's value by 0.03 eV on average (2% of the mean value), and by over 0.1 eV in 4 of 32, and the other direction's by 0.02 eV on average (1% of the mean value), and by over 0.1 eV in 3 of 32. In tests, mostly of metals' grain boundaries, a new search in a cell of about twice the area changed the easiest direction's value by 0.15 eV on average (8% of the mean value), and by over 0.1 eV in 7 of 12, and the other direction's by 0.13 eV on average (6% of the mean value), and by over 0.1 eV in 3 of 11. One ordered boundary or interface at 0 K isn't a real one, which is more disordered and has many routes. ", "lab_check": "Too few measurements could be compared to pass or fail our migration barriers in conducting compounds. The mean error of r²SCAN was 1.56 eV for 3 loosely measured activation energies of guests in films of TiN (205% of their size, with all of ours too high). Such measurements disagree widely, and a film may have open gaps between its grains.", "clean_boundary": {"method": "r²SCAN", "crystal": "MnP type", "disorientation_deg": 66.63, "energy_J_m2": 0.647, "excess_volume_A": -0.05, "work_of_separation_J_m2": 3.24, "roomiest_hole_radius_A": 1.94, "roomiest_hole_radius_in_the_bulk_A": 1.93, "repeat_in_coincidence_cells": 1, "found_by": "A search of 999 trials on interatomic potentials, ranked by the learned PET-MAD, varied the grains' slide, the boundary's number of atoms and its repeat, at the crystal's composition. r²SCAN relaxed the lowest candidates, and this is the lowest of those that ended soundly, or the simplest that ties with it."}, "in_the_perfect_crystal": [{"defect": "W in place of Ni, with one Ni vacancy", "searched": {"PET-MAD": {"starts": 44, "forms": 28, "paths": 78}, "r²SCAN": {"forms": 10, "paths": 2, "further_tops_looked_at": 2}}, "forms": [{"form": "A", "W": {"neighbours_A": {"Si": [2.37, 2.42, 2.45, 2.46, 2.49, 2.52], "Ni": [2.66, 2.74, 2.79]}, "next_atom_beyond_those_A": 3.02, "Voronoi_volume_A3": 13.4, "from_the_nearest_Ni_site_A": 0.24, "Bader_charge_e": 0.11}, "emptiest_Ni_site_before_it_was_emptied": {"neighbours_A": {"Si": [2.26, 2.31, 2.31, 2.36, 2.39, 2.39], "Ni": [2.64, 2.64, 2.69, 2.69]}, "next_atom_beyond_those_A": 3.34, "Voronoi_volume_A3": 11.5}, "nearest_atom_to_that_site_now_A": 2.05, "W_to_that_A": 2.48, "over_the_lowest_form_eV": {"r²SCAN": 0.0}}, {"form": "B", "W": {"neighbours_A": {"Si": [2.36, 2.46, 2.46, 2.47, 2.48, 2.5], "Ni": [2.66, 2.68, 2.7, 2.8]}, "next_atom_beyond_those_A": 3.18, "Voronoi_volume_A3": 12.8, "from_the_nearest_Ni_site_A": 0.19, "Bader_charge_e": 0.17}, "emptiest_Ni_site_before_it_was_emptied": {"neighbours_A": {"Si": [2.26, 2.31, 2.31, 2.36, 2.39, 2.39], "Ni": [2.64, 2.64, 2.69, 2.69]}, "next_atom_beyond_those_A": 3.34, "Voronoi_volume_A3": 11.5}, "nearest_atom_to_that_site_now_A": 2.08, "W_to_that_A": 3.9, "over_the_lowest_form_eV": {"r²SCAN": 0.02}}, {"form": "C", "W": {"neighbours_A": {"Si": [2.37, 2.45, 2.46, 2.46, 2.48, 2.53], "Ni": [2.68, 2.72, 2.72, 2.76]}, "next_atom_beyond_those_A": 3.19, "Voronoi_volume_A3": 12.9, "from_the_nearest_Ni_site_A": 0.13, "Bader_charge_e": 0.15}, "emptiest_Ni_site_before_it_was_emptied": {"neighbours_A": {"Si": [2.26, 2.31, 2.31, 2.36, 2.39, 2.39], "Ni": [2.64, 2.64, 2.69, 2.69]}, "next_atom_beyond_those_A": 3.34, "Voronoi_volume_A3": 11.5}, "nearest_atom_to_that_site_now_A": 2.03, "W_to_that_A": 4.28, "over_the_lowest_form_eV": {"r²SCAN": 0.04}}], "main_hops": [{"hop": 1, "between_forms": ["A", "one that isn't listed"], "atoms_that_move_A": [["Ni", 2.11]], "Ni_at_the_top": {"neighbours_A": {"Si": [2.08, 2.13, 2.18]}, "next_atom_beyond_those_A": 2.43, "Voronoi_volume_A3": 12.6, "Bader_charge_e": -0.78}, "top_over_the_lowest_form_eV": {"r²SCAN": 2.09}}, {"hop": 2, "between_forms": ["A", "A"], "atoms_that_move_A": [["W", 2.27]], "W_at_the_top": {"neighbours_A": {"Si": [2.35, 2.35, 2.58, 2.58, 2.85, 2.85], "Ni": [2.8, 2.8]}, "next_atom_beyond_those_A": 3.1, "Voronoi_volume_A3": 15.3, "Bader_charge_e": 0.21}, "top_over_its_two_ends_eV": {"r²SCAN": [2.2, 2.2]}, "top_over_the_lowest_form_eV": {"r²SCAN": 2.2}}], "lowest_route_in_any_direction": {"hops_in_a_repeat": 6, "repeat_A": 3.35, "highest_hop": 2, "migration_barrier_eV": {"r²SCAN": 2.2, "PBEsol": 2.03, "RPBE": 1.97}}}], "at_the_boundary": [{"defect": "W in place of Ni, with one Ni vacancy", "searched": {"PET-MAD": {"starts": 148, "forms": 170, "paths": 629}, "r²SCAN": {"forms": 54, "paths": 37, "further_tops_looked_at": 30}}, "forms": [{"form": "A", "W": {"height_A": 1.22, "neighbours_A": {"Si": [2.4, 2.44, 2.51, 2.53, 2.61, 2.64], "Ni": [2.58, 2.69, 2.76, 2.78, 2.82]}, "next_atom_beyond_those_A": 3.04, "Voronoi_volume_A3": 13.0, "from_the_nearest_Ni_site_A": 0.17, "Bader_charge_e": 0.32}, "emptiest_Ni_site_before_it_was_emptied": {"height_A": 1.3, "neighbours_A": {"Si": [2.31, 2.31, 2.33, 2.34, 2.43, 2.64], "Ni": [2.6, 2.65, 2.67, 2.76, 2.77]}, "next_atom_beyond_those_A": 3.21, "Voronoi_volume_A3": 11.8}, "nearest_atom_to_that_site_now_A": 1.93, "W_to_that_A": 3.87, "over_the_lowest_form_eV": {"r²SCAN": 0.0}}, {"form": "B", "W": {"height_A": 2.59, "neighbours_A": {"Si": [2.38, 2.43, 2.46, 2.48, 2.52, 2.53, 2.95], "Ni": [2.67, 2.78, 2.83, 3.02]}, "next_atom_beyond_those_A": 3.4, "Voronoi_volume_A3": 13.5, "from_the_nearest_Ni_site_A": 0.26, "Bader_charge_e": 0.16}, "emptiest_Ni_site_before_it_was_emptied": {"height_A": 1.3, "neighbours_A": {"Si": [2.31, 2.31, 2.33, 2.34, 2.43, 2.64], "Ni": [2.6, 2.65, 2.67, 2.76, 2.77]}, "next_atom_beyond_those_A": 3.21, "Voronoi_volume_A3": 11.8}, "nearest_atom_to_that_site_now_A": 2.08, "W_to_that_A": 2.52, "over_the_lowest_form_eV": {"r²SCAN": 0.44}}, {"form": "C", "W": {"height_A": 1.4, "neighbours_A": {"Si": [2.42, 2.44, 2.44, 2.45, 2.48, 2.74, 2.98], "Ni": [2.63, 2.78, 2.8, 2.83]}, "next_atom_beyond_those_A": 3.16, "Voronoi_volume_A3": 13.5, "from_the_nearest_Ni_site_A": 0.26, "Bader_charge_e": 0.19}, "emptiest_Ni_site_before_it_was_emptied": {"height_A": 2.73, "neighbours_A": {"Si": [2.25, 2.29, 2.31, 2.36, 2.39, 2.44], "Ni": [2.66, 2.68, 2.68, 2.76]}, "next_atom_beyond_those_A": 3.25, "Voronoi_volume_A3": 11.6}, "nearest_atom_to_that_site_now_A": 1.87, "W_to_that_A": 2.51, "over_the_lowest_form_eV": {"r²SCAN": 0.54}}], "main_hops": [{"hop": 1, "between_forms": ["one that isn't listed", "one that isn't listed"], "atoms_that_move_A": [["Ni", 2.48]], "Ni_at_the_top": {"height_A": 1.34, "neighbours_A": {"Si": [2.17, 2.19, 2.21, 2.43, 2.7], "Ni": [2.41, 2.51]}, "next_atom_beyond_those_A": 2.77, "Voronoi_volume_A3": 12.5, "Bader_charge_e": -0.51}, "top_over_the_lowest_form_eV": {"r²SCAN": 2.2}}, {"hop": 2, "between_forms": ["one that isn't listed", "one that isn't listed"], "atoms_that_move_A": [["W", 2.67]], "W_at_the_top": {"height_A": 1.53, "neighbours_A": {"Si": [2.36, 2.42, 2.52, 2.58, 2.65, 2.73, 2.78], "Ni": [2.62]}, "next_atom_beyond_those_A": 3.05, "Voronoi_volume_A3": 14.6, "Bader_charge_e": 0.17}, "top_over_the_lowest_form_eV": {"r²SCAN": 2.26}}, {"hop": 3, "between_forms": ["one that isn't listed", "one that isn't listed"], "atoms_that_move_A": [["Ni", 2.72]], "Ni_at_the_top": {"height_A": 1.88, "neighbours_A": {"Si": [2.15, 2.23, 2.32, 2.44, 2.54], "Ni": [2.51, 2.73]}, "next_atom_beyond_those_A": 2.95, "Voronoi_volume_A3": 13.2, "Bader_charge_e": -0.4}, "top_over_the_lowest_form_eV": {"r²SCAN": 2.26}}, {"hop": 4, "between_forms": ["C", "B"], "atoms_that_move_A": [["W", 2.26]], "W_at_the_top": {"height_A": 2.09, "neighbours_A": {"Si": [2.34, 2.46, 2.52, 2.59, 2.66, 2.94], "Ni": [2.72, 2.83]}, "next_atom_beyond_those_A": 3.01, "Voronoi_volume_A3": 15.3, "Bader_charge_e": 0.28}, "top_over_its_two_ends_eV": {"r²SCAN": [1.76, 1.86]}, "top_over_the_lowest_form_eV": {"r²SCAN": 2.3}}], "lowest_route_along_[001]": {"hops_in_a_repeat": 44, "repeat_A": {"[001]": 5.57, "[1-10]": 6.11}, "highest_hop": 4, "migration_barrier_eV": {"r²SCAN": 2.3, "PBEsol": 2.19, "RPBE": 2.06}}, "lowest_route_along_[1-10]": {"hops_in_a_repeat": 44, "repeat_A": {"[001]": 5.57, "[1-10]": 6.11}, "highest_hop": 4, "migration_barrier_eV": {"r²SCAN": 2.3, "PBEsol": 2.19, "RPBE": 2.06}}}], "result": {"in the perfect crystal": {"migration_barrier_eV": {"r²SCAN": 2.2, "PBEsol": 2.03, "RPBE": 1.97}}, "along [001]": {"migration_barrier_eV": {"r²SCAN": 2.3, "PBEsol": 2.19, "RPBE": 2.06}}, "along [1-10]": {"migration_barrier_eV": {"r²SCAN": 2.3, "PBEsol": 2.19, "RPBE": 2.06}}, "segregation_energy_eV_negative_if_bound": {"r²SCAN": -1.0, "PBEsol": -0.93, "RPBE": -0.87}, "easiest_top_over_the_lowest_state_in_the_perfect_crystal_eV": {"r²SCAN": 1.31, "PBEsol": 1.26, "RPBE": 1.18}, "easiest_direction_less_the_perfect_crystal_eV": {"r²SCAN": 0.11, "PBEsol": 0.16, "RPBE": 0.09}, "agreement": "The methods agree on the sign. In r²SCAN, PBEsol and RPBE the migration barrier is higher along the boundary. They span 0.07 eV, or 44% of the largest.", "with_the_segregation_energy_counted": {"about": "That difference plus the segregation energy is the change in the activation energy of the flux that this defect carries, while it's dilute and in equilibrium with the perfect crystal. A strongly bound one soon fills its sites, and then gains less. Another defect may carry more.", "easiest_direction_less_the_perfect_crystal_eV": {"r²SCAN": -0.89, "PBEsol": -0.76, "RPBE": -0.79}, "agreement": "The methods agree on the sign. In r²SCAN, PBEsol and RPBE that flux has a lower activation energy along the boundary. They span 0.13 eV, or 15% of the largest."}, "log10_rates": {"about": "The common logarithm of (kT/h) exp(−E/kT), per second, with that migration barrier as E. The prefactor is assumed, and entropies and correlation are left out, so it may be off by a few powers of ten. It's for a defect that is already there.", "at_100_C": {"easiest direction": {"r²SCAN": -18.2, "PBEsol": -16.7, "RPBE": -14.9, "spread": 3.3}, "perfect crystal": {"r²SCAN": -16.8, "PBEsol": -14.5, "RPBE": -13.7, "spread": 3.1}}, "at_400_C": {"easiest direction": {"r²SCAN": -4.1, "PBEsol": -3.2, "RPBE": -2.3, "spread": 1.8}, "perfect crystal": {"r²SCAN": -3.3, "PBEsol": -2.1, "RPBE": -1.6, "spread": 1.7}}}}, "structures": {"of": "W in place of Ni, with one Ni vacancy, at the boundary, relaxed in r²SCAN", "cell_A": [[5.5689, 6.1081, 0.0], [-5.5689, 6.1081, 0.0], [0.0, 0.0, 25.0817]], "boundary_at_z_A": 12.54, "symbols": "Si Si Si Si Si Si Si Si Si Si Si Si Ni Ni Ni Ni Ni Ni Ni Ni Ni Ni Ni Ni Si Si Si Si Si Si Si Si Si Si Si Si Si Si Si Si Si Si Si Si Si Si Si Si Si Si Si Si Si Si Si Si Si Si Si Si Si Si Si Si Si Si Si Si Si Si Si Si Si Si Si Si Si Si Si Si Si Si Si Si Ni Ni Ni Ni Ni Ni Ni Ni Ni Ni Ni Ni Ni Ni Ni Ni Ni Ni Ni Ni Ni Ni Ni Ni Ni Ni Ni Ni Ni Ni Ni Ni Ni Ni Ni Ni Ni Ni Ni Ni Ni Ni Ni Ni Ni Ni Ni Ni Ni Ni Ni Ni Ni Ni Ni Ni Ni Ni W", "lowest_form_A": [[4.61, 3.31, 0.41], [3.81, 0.9, 0.97], [0.95, 5.47, 1.93], [3.74, 2.42, 23.15], [1.02, 3.96, 24.11], [1.82, 0.26, 24.67], [4.61, 9.42, 0.41], [3.81, 7.01, 0.97], [0.95, 11.58, 1.93], [3.74, 8.52, 23.15], [1.02, 10.06, 24.11], [1.82, 6.37, 24.67], [5.26, 5.53, 0.01], [3.11, 4.83, 1.3], [0.39, 1.62, 1.34], [3.17, 4.68, 23.75], [0.33, 1.78, 23.78], [2.47, 2.48, 25.08], [5.26, 11.64, 0.01], [3.11, 10.94, 1.3], [0.39, 7.73, 1.34], [3.17, 10.78, 23.75], [0.33, 7.89, 23.78], [2.47, 8.59, 25.08], [1.89, 3.08, 2.24], [4.67, 1.53, 3.27], [3.71, 5.16, 3.63], [0.95, 3.66, 4.65], [1.87, 1.22, 5.09], [4.63, 5.79, 6.04], [3.68, 3.34, 6.48], [0.95, 1.81, 7.41], [1.89, 5.48, 7.9], [4.66, 3.99, 8.91], [3.77, 1.52, 9.29], [0.9, 6.06, 10.4], [1.67, 3.79, 10.6], [4.59, 2.16, 11.6], [3.79, 5.88, 12.12], [0.96, 2.85, 13.15], [1.79, 5.29, 13.53], [4.61, 0.72, 14.46], [3.73, 3.16, 14.8], [0.9, 4.66, 15.84], [1.83, 0.97, 16.27], [4.63, 2.5, 17.22], [3.71, 4.92, 17.65], [0.93, 0.35, 18.65], [1.85, 2.79, 19.02], [4.63, 4.32, 20.0], [3.73, 0.63, 20.45], [0.94, 2.13, 21.46], [1.87, 4.6, 21.82], [4.67, 0.03, 22.85], [1.89, 9.19, 2.24], [4.66, 7.64, 3.26], [3.73, 11.27, 3.62], [0.94, 9.76, 4.64], [1.85, 7.34, 5.09], [4.66, 11.9, 6.09], [3.72, 9.47, 6.45], [0.93, 7.93, 7.44], [1.8, 11.6, 7.79], [4.61, 10.12, 8.84], [3.69, 7.65, 9.25], [0.82, 12.14, 10.2], [1.91, 9.8, 10.61], [4.74, 8.35, 11.55], [3.98, 11.77, 11.83], [1.0, 8.99, 12.95], [1.96, 11.46, 13.38], [4.62, 6.82, 14.52], [3.69, 9.2, 14.81], [0.93, 10.77, 15.8], [1.83, 7.13, 16.21], [4.6, 8.61, 17.24], [3.71, 11.05, 17.64], [0.92, 6.45, 18.63], [1.84, 8.9, 19.02], [4.63, 10.42, 20.0], [3.72, 6.74, 20.44], [0.94, 8.24, 21.45], [1.88, 10.71, 21.81], [4.67, 6.14, 22.85], [5.22, 3.76, 2.72], [2.46, 0.79, 2.86], [0.35, 5.92, 4.16], [3.13, 2.94, 4.2], [5.22, 1.96, 5.53], [2.44, 5.08, 5.58], [0.36, 4.08, 6.95], [3.15, 1.08, 7.01], [5.28, 0.1, 8.38], [2.46, 3.2, 8.44], [0.28, 2.29, 9.57], [3.18, 5.42, 9.82], [5.28, 4.3, 11.24], [3.1, 3.71, 12.55], [0.27, 0.52, 12.65], [2.42, 1.43, 14.09], [5.26, 4.55, 13.89], [0.33, 2.42, 15.38], [3.1, 5.4, 15.45], [5.21, 0.26, 16.73], [2.44, 3.23, 16.75], [0.34, 4.19, 18.09], [3.13, 1.08, 18.17], [5.23, 2.06, 19.52], [2.44, 5.05, 19.56], [0.34, 6.02, 20.89], [3.13, 2.89, 20.93], [5.24, 3.86, 22.22], [2.43, 0.71, 22.36], [5.23, 9.86, 2.73], [2.46, 6.9, 2.86], [0.34, 12.02, 4.15], [3.13, 9.04, 4.19], [5.23, 8.07, 5.51], [2.45, 11.18, 5.55], [0.31, 10.18, 6.92], [3.13, 7.2, 6.98], [5.2, 6.23, 8.27], [2.43, 9.36, 8.36], [0.39, 8.38, 9.67], [3.08, 11.53, 9.68], [2.48, 7.56, 11.22], [3.18, 9.71, 12.54], [0.35, 6.74, 12.59], [2.45, 7.47, 13.92], [5.18, 10.67, 13.88], [0.35, 8.54, 15.29], [3.13, 11.5, 15.41], [5.22, 6.34, 16.75], [2.43, 9.36, 16.76], [0.34, 10.3, 18.1], [3.11, 7.18, 18.15], [5.23, 8.17, 19.52], [2.44, 11.16, 19.56], [0.34, 12.12, 20.9], [3.13, 8.99, 20.92], [5.24, 9.96, 22.22], [2.43, 6.83, 22.36], [2.28, 1.46, 11.32]], "top_of_the_easiest_route_A": [[4.61, 3.31, 0.41], [3.81, 0.9, 0.97], [0.95, 5.47, 1.93], [3.74, 2.42, 23.15], [1.02, 3.96, 24.11], [1.82, 0.26, 24.67], [4.61, 9.42, 0.41], [3.81, 7.01, 0.97], [0.95, 11.58, 1.93], [3.74, 8.52, 23.15], [1.02, 10.06, 24.11], [1.82, 6.37, 24.67], [5.26, 5.53, 0.01], [3.11, 4.83, 1.3], [0.39, 1.62, 1.34], [3.17, 4.68, 23.75], [0.33, 1.78, 23.78], [2.47, 2.48, 25.08], [5.26, 11.64, 0.01], [3.11, 10.94, 1.3], [0.39, 7.73, 1.34], [3.17, 10.78, 23.75], [0.33, 7.89, 23.78], [2.47, 8.59, 25.08], [1.89, 3.08, 2.23], [4.68, 1.52, 3.26], [3.72, 5.16, 3.63], [0.95, 3.67, 4.67], [1.88, 1.23, 5.11], [4.62, 5.85, 6.06], [3.7, 3.32, 6.34], [0.99, 1.81, 7.46], [1.92, 5.45, 8.02], [4.81, 3.85, 8.41], [3.65, 1.43, 9.35], [0.97, 6.1, 10.32], [1.86, 3.72, 10.63], [4.51, 2.4, 11.59], [3.63, 6.05, 12.49], [0.87, 2.84, 12.98], [1.6, 5.23, 13.58], [4.58, 0.69, 14.5], [3.65, 3.06, 14.83], [0.82, 4.62, 15.85], [1.81, 1.0, 16.2], [4.58, 2.49, 17.23], [3.66, 4.92, 17.65], [0.89, 0.35, 18.64], [1.82, 2.79, 19.03], [4.61, 4.32, 20.01], [3.71, 0.63, 20.45], [0.92, 2.13, 21.46], [1.86, 4.6, 21.82], [4.66, 0.04, 22.85], [1.91, 9.18, 2.22], [4.7, 7.62, 3.28], [3.76, 11.28, 3.62], [1.02, 9.74, 4.54], [1.9, 7.34, 5.1], [4.71, 11.9, 6.1], [3.71, 9.46, 6.5], [0.91, 7.94, 7.43], [1.91, 11.59, 7.85], [4.58, 10.1, 8.93], [3.72, 7.46, 9.33], [0.77, 12.24, 10.34], [1.59, 9.86, 10.62], [4.53, 8.37, 11.51], [3.74, 12.05, 12.14], [0.93, 8.93, 13.07], [1.7, 11.4, 13.51], [4.59, 6.82, 14.56], [3.59, 9.19, 14.79], [0.87, 10.74, 15.84], [1.8, 7.08, 16.24], [4.57, 8.6, 17.23], [3.66, 11.03, 17.65], [0.89, 6.45, 18.64], [1.82, 8.9, 19.03], [4.6, 10.43, 20.01], [3.71, 6.74, 20.45], [0.92, 8.24, 21.46], [1.86, 10.71, 21.82], [4.66, 6.14, 22.85], [5.22, 3.76, 2.7], [2.47, 0.77, 2.88], [0.38, 5.92, 4.16], [3.13, 2.94, 4.16], [5.27, 1.95, 5.48], [2.45, 5.09, 5.6], [0.36, 4.07, 7.03], [3.18, 1.1, 7.01], [5.25, 0.1, 8.38], [2.56, 3.25, 8.39], [0.37, 2.34, 9.64], [2.33, 1.42, 11.26], [3.0, 3.69, 12.66], [0.23, 0.65, 12.59], [2.41, 1.35, 13.88], [5.13, 4.54, 13.91], [0.28, 2.41, 15.32], [3.05, 5.35, 15.42], [5.17, 0.23, 16.74], [2.39, 3.22, 16.76], [0.3, 4.19, 18.1], [3.08, 1.07, 18.16], [5.2, 2.06, 19.52], [2.41, 5.05, 19.57], [0.32, 6.02, 20.9], [3.11, 2.89, 20.93], [5.22, 3.86, 22.22], [2.42, 0.72, 22.36], [5.24, 9.86, 2.73], [2.48, 6.9, 2.86], [0.36, 12.0, 4.2], [3.18, 9.04, 4.19], [5.25, 8.09, 5.55], [2.53, 11.2, 5.54], [0.45, 10.27, 6.67], [3.11, 7.18, 7.08], [5.3, 6.2, 8.3], [2.42, 9.32, 8.41], [0.25, 8.36, 9.67], [3.05, 11.45, 9.88], [2.38, 7.61, 11.22], [5.25, 10.52, 11.24], [2.99, 9.84, 12.47], [0.27, 6.77, 12.53], [2.37, 7.41, 13.92], [5.06, 10.64, 13.89], [0.31, 8.5, 15.34], [3.05, 11.47, 15.41], [5.18, 6.34, 16.74], [2.39, 9.32, 16.77], [0.3, 10.29, 18.1], [3.08, 7.18, 18.17], [5.2, 8.17, 19.52], [2.41, 11.16, 19.57], [0.32, 12.12, 20.9], [3.11, 9.0, 20.93], [5.22, 9.97, 22.22], [2.42, 6.83, 22.36], [4.14, 4.77, 10.45]]}, "run_times": ["search for forms and paths on the learned potential PET-MAD, 2 runs (143 atoms): 36 to 3,669 s each on 16 vCPUs (AMD EPYC, AMD EPYC 9755).", "r²SCAN relaxations of forms, paths and saddles in the DFT code, 29 runs (143 atoms): 13 to 165 s each on one H100.", "force constants on the learned potential PET-MAD, from which DFT's optimiser starts, 23 runs (143 atoms): 42 to 221 s each on 8 vCPUs (AMD EPYC, AMD EPYC 9755, Intel Xeon).", "search for forms and paths on the learned potential PET-MAD, 23 runs (95 to 143 atoms): 2 to 1,336 s each on 8 vCPUs (AMD EPYC, AMD EPYC 9755, Intel Xeon).", "r²SCAN single point, with a search for lower electronic states, in the DFT code, 7 runs (143 atoms): 43 to 60 s each on one H100.", "PBEsol stresses of the perfect crystal, for its lattice, in the DFT code (8 atoms): 54 s on 16 vCPUs (AMD EPYC).", "PBEsol single point, with a search for lower electronic states, in the DFT code, 3 runs (143 atoms): 20 to 24 s each on one H100.", "RPBE stresses of the perfect crystal, for its lattice, in the DFT code (8 atoms): 49 s on 16 vCPUs (AMD EPYC).", "RPBE single point, with a search for lower electronic states, in the DFT code, 3 runs (143 atoms): 20 to 24 s each on one H100.", "r²SCAN single point, with a search for lower electronic states, in the DFT code (144 atoms): 32 s on one H200.", "PBEsol single point, with a search for lower electronic states, in the DFT code (144 atoms): 21 s on one H200.", "RPBE single point, with a search for lower electronic states, in the DFT code (144 atoms): 19 s on one H200.", "r²SCAN relaxations of forms, paths and saddles in the DFT code, 8 runs (95 atoms): 202 to 591 s each on 8 vCPUs (AMD EPYC 9755).", "r²SCAN single point, with a search for lower electronic states, in the DFT code, 6 runs (95 to 96 atoms): 413 to 662 s each on 8 vCPUs (AMD EPYC, AMD EPYC 9755).", "PBEsol single point, with a search for lower electronic states, in the DFT code, 4 runs (95 to 96 atoms): 172 to 274 s each on 8 vCPUs (AMD EPYC, AMD EPYC 9755).", "RPBE single point, with a search for lower electronic states, in the DFT code, 4 runs (95 to 96 atoms): 156 to 238 s each on 8 vCPUs (AMD EPYC, AMD EPYC 9755)."]}